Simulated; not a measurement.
{"capacitor": "A film of polar (Pca2₁) Hf₀.₅Zr₀.₅O₂ (001), 8 cation planes thick, at the polar bulk's lattice, between Mo(110) electrodes, polarised upwards, with one added O atom between cation planes 3 and 4", "model": "It's a periodic stack at 0 K, which starts as one domain with abrupt, coherent interfaces, though the search may move their outermost anions. One slab of the electrode joins the film's top to the next image's bottom, which shorts the capacitor. The cell's area is 79.2 Å², each plane has 6 of the film's cations, and the electrodes are strained onto it. The alloy is one ordered arrangement, with the same composition in every layer, so its gap can differ from a random alloy's. Unless a change is named, the film starts stoichiometric, with each face ending in half of a plane of O, one for each outermost cation. Polarisation is counted from the cubic fluorite's, with every O kept between its two planes of cations.", "method": "Plane-wave PAW DFT in VASP 6.6.1 at 520 eV, with 2 irreducible k-points, Gaussian smearing of 0.15 eV and no spin. For each face the learned potential PET-MAD proposed structures, from a basin-hopping search of the registry and the outermost atoms' places, at one orientation of the electrode. Where it found several low ones, they were ranked by three DFT steps each, in a film of 6 cation planes whose middle was held as in the bulk. The whole stack's atoms and its third cell vector were then relaxed in r²SCAN+rVV10, with PET-MAD proposing the steps. Every other method is a single point on that structure. In that relaxed stack PET-MAD tried 24 places for the atom. PET-MAD can miss a charged form or a better site, so a last start was copied from the ion that DFT found in another of our calculations. After three DFT steps the potential's best starts, and then that one, had 2.95 eV, 3.00 eV and 0.00 eV over the one that was relaxed in r²SCAN+rVV10, as a neutral cell. The defect repeats every 79 Å² (1.3×10¹⁴ cm⁻²), with its nearest image 5.2 Å away. A defect can trade electrons with the electrodes, and a charged one is then a sheet of charge, which can cost more than a dilute one would. The O comes from O₂ at 0 K, with no zero-point energy or correction of the molecule's binding. Where atoms took each other's sites, the defect is given where it ended. The bands' shifts are those of the electrostatic potential at the cations. A barrier is the distance from the Fermi level to the film's band edge, extrapolated to its outermost cations along the straight line of the electrostatic potential at its middle's atoms, whose slope is the field. In a polar (001) fluorite that line is fitted with a tail from each face, which falls to 31% a plane, so its field is the one that the middle would have without the faces' distortions. r²SCAN+rVV10's edges are those of a crystal that repeats the film's middle, on a Γ-centred mesh and without spin–orbit coupling. A layer's offset is null where it lacks a fifth or more of the bulk's anions.", "known_errors": "These energies have no measured values to be checked against. Faces of nearly the same energy can have very different barriers, and the search can miss a lower one. Between HfO₂, Hf₀.₅Zr₀.₅O₂ and ZrO₂ on one electrode, beyond the usual shift between those films, 30% of the barriers differed by over 0.25 eV (14% of their mean), and the worst by 2.5 eV, which can reverse the change on switching. So such a difference may come from the face that was found, and not from the film or electrode.", "numerical_checks": "The relaxation took 6 DFT points, and left a largest force of 0.020 eV/Å. A single point with spin ended with no moment over 0.05 µB.", "doubts": ["Some of these results are doubtful; see the notes after them."], "the_film's_bulk": {"lattice": "stress-free", "atoms_in_its_cell": 12, "that_cell's_r²SCAN+rVV10_edges_A": [5.245, 5.035, 5.057], "angles_deg": [90.0, 90.0, 90.0], "gaps_eV": {"r²SCAN+rVV10": 4.59, "PBEsol": 4.03, "LDA": 3.97, "RPBE": 4.14, "TASK": 5.33, "HSE06": 5.75}, "the_polar_phase's_r²SCAN+rVV10_polarisation_across_the_film_uC_per_cm2": 54.7, "its_PBEsol_optical_permittivity": 5.22}, "the_electrodes": {"crystal": "bcc Mo", "face": "Mo(110)", "r²SCAN+rVV10_bulk_a_b_c_A": [3.14, 3.14, 3.14], "principal_strains_to_fit_the_film_percent": [2.6, 0.7], "atomic_planes": 5, "atoms_in_its_first_plane": {"Mo": 11}}, "energy_to_make_it_eV": {"r²SCAN+rVV10": -1.59, "PBEsol": -1.42, "LDA": -1.78, "RPBE": -1.1, "the_methods_agree_in_sign": "yes", "PBEsol_on_a_finer_k-mesh": -1.41}, "without_the_defect": {"outcome": "It stays polar, with 98% of the bulk's polarisation across its middle.", "r²SCAN+rVV10_barriers_at_the_bottom_and_top_eV": {"for_electrons": [1.57, 1.49], "for_holes": [3.03, 3.11]}, "r²SCAN+rVV10_upward_field_MV_per_cm": -0.4}, "r²SCAN+rVV10_surroundings": {"the_moved_or_added_atom": {"height_above_the_bottom_cation_plane_A": 7.03, "its_nearest_atoms_A": "Hf 2.06; Zr 2.07; Hf 2.09; O 2.35; O 2.42; O 2.43; O 2.46; O 2.52", "Bader_charge_e": -1.27}, "electrons_that_the_electrode's_own_atoms_gain_at_the_bottom_and_top_by_Bader": [-0.22, -0.27], "cation_planes_from_the_bottom": {"height_A": [0.0, 2.5, 5.01, 7.49, 10.06, 12.61, 15.14, 17.66], "cations'_offset_above_their_layer's_anions_A": [null, 0.33, 0.34, 0.23, 0.18, 0.19, 0.18, null], "that_offset_in_the_bulk_A": [0.29, 0.29, 0.29, 0.29, 0.29, 0.29, 0.29, 0.29], "states_at_the_Fermi_level_per_eV_and_cation": [0.085, 0.0039, 0.00022, 2.2e-05, 4e-05, 0.00056, 0.0075, 0.16], "cations'_mean_Bader_charge_e": [2.47, 2.67, 2.66, 2.66, 2.67, 2.67, 2.66, 2.34], "that_offset_without_the_defect_A": [null, 0.27, 0.28, 0.28, 0.29, 0.29, 0.28, null], "the_defect's_shift_of_the_bands_against_the_Fermi_level_eV": [0.19, 0.4, 0.58, 0.62, 0.53, 0.45, 0.37, 0.09]}}, "r²SCAN+rVV10_structure": {"formula": "O97Hf24Zr24Mo55", "cell_A": [[5.245, 0.0, 0.0], [0.005, 15.105, 0.0], [1.474, 2.381, 31.792]], "only_these_atoms_are_printed": "those within 4.5 Å of the defect", "atoms_x_y_z_A": "O 4.61 5.91 3.04; O 1.23 3.99 3.70; O 3.90 3.57 3.70; Zr 2.46 7.66 4.96; Zr 2.47 2.57 4.97; Hf 5.05 4.96 5.01; O 0.60 6.84 5.29; O 3.12 5.79 5.32; O 0.72 1.59 5.73; O 3.97 3.37 6.20; O 1.44 3.93 6.24; O 1.34 8.98 6.28; O 3.97 8.57 6.38; O 4.86 5.46 7.03; Hf 0.15 7.41 7.40; Zr 2.89 4.94 7.40; Hf 0.20 2.76 7.54; O 1.97 6.66 8.02; O 0.99 8.84 8.80; O 3.89 3.73 8.83; O 1.23 4.08 8.88; O 4.33 6.62 9.01; O 3.49 9.07 9.09; Zr 2.58 7.49 9.99; Hf 5.06 5.03 10.19; O 0.87 6.57 10.96; O 3.38 5.94 11.10"}, "notes_on_the_results": {"doubts": ["Atoms of the film over 6 Å from the defect moved by up to 0.7 Å, so the energy includes a change in the film itself."]}, "run_times": ["r²SCAN+rVV10 relaxation of the film's bulk crystal in VASP (12 atoms): 974 s on 32 vCPUs (AMD EPYC).", "r²SCAN+rVV10, PBEsol, LDA, RPBE, TASK band edges of the film's bulk crystal in VASP (12 atoms): 110 s on 32 vCPUs (AMD EPYC).", "HSE06 band edges of the film's bulk crystal in VASP (12 atoms): 2,856 s on 32 vCPUs (AMD EPYC).", "r²SCAN+rVV10 Berry phases and PBEsol optical permittivity of the film's bulk crystal in VASP (12 atoms): 1,084 s on 32 vCPUs (AMD EPYC).", "r²SCAN+rVV10 relaxation of an electrode's bulk crystal in VASP (2 atoms): 164 s on 16 vCPUs (AMD EPYC).", "r²SCAN+rVV10 relaxation and single points of a molecule in VASP (2 atoms): 313 s on 16 vCPUs (AMD EPYC).", "search for an interface's structure with the learned potential PET-MAD, 2 runs (127 atoms): 973 to 1,125 s each on 32 vCPUs (AMD EPYC).", "first relaxation of a capacitor with the learned potential PET-MAD, 8 runs (163 to 199 atoms): 22 to 30 s each on 8 vCPUs (AMD EPYC).", "r²SCAN+rVV10 relaxation of a capacitor in VASP, with steps from PET-MAD, 12 runs (163 to 200 atoms): 1,475 to 5,478 s each on 32 vCPUs (AMD EPYC, Intel Xeon).", "search for a defect's site with the learned potential PET-MAD (199 atoms): 133 s on 32 vCPUs (AMD EPYC).", "r²SCAN+rVV10 single point of a capacitor in VASP, with Bader charges by critic2, 2 runs (199 to 200 atoms): 1,836 to 2,092 s each on 32 vCPUs (AMD EPYC, Intel Xeon).", "PBEsol, LDA, RPBE single points of a capacitor in VASP, 2 runs (199 to 200 atoms): 1,399 to 2,089 s each on 32 vCPUs (AMD EPYC).", "PBEsol single point of a capacitor in VASP, 2 runs (199 to 200 atoms): 1,332 to 1,344 s each on 32 vCPUs (AMD EPYC, Intel Xeon).", "r²SCAN+rVV10 single point of a capacitor with spin in VASP, 2 runs (199 to 200 atoms): 4,545 to 4,616 s each on 32 vCPUs (AMD EPYC, Intel Xeon).", "TASK single point of a capacitor in VASP (199 atoms): 3,344 s on 32 vCPUs (AMD EPYC).", "r²SCAN+rVV10 band edges and Berry phase of a crystal that repeats the film's middle in VASP (12 atoms): 83 s on 32 vCPUs (AMD EPYC)."]}